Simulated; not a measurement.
{"material": "Fm-3m ThN(100) on Fm-3m NiO(100)", "family": "metals on semiconductors and insulators", "design": {"substrate": "NiO", "film": "ThN", "fit": 1}, "method": "One abrupt interface between two stoichiometric slabs in vacuum, at 0 K, with the film strained to the substrate. Indices are on the axes of each space group's standard setting. Each crystal was relaxed beforehand in r²SCAN+rVV10 in VASP. The learned potential PET-MAD ranked its faces and endings, and with D3 chose the arrangement, and but for magnetic metals and some other magnets set the film's thinning and inner displacements and each slab's far face, which DFT holds as they are. r²SCAN+rVV10 in our DFT code (PAW, 480 eV, dipole correction) relaxed up to 6 Å on each side of the interface, and the same atoms of each slab alone, for up to three pairs of endings. The values are those of the pair with the highest work of separation less the cost of its two cuts, which is the potential's less what the bare slabs gain in DFT. Band edges are those of the unstrained bulk crystals in HSE06, plus any spin–orbit shift from r²SCAN in VASP, lined up by the atoms' potentials in each slab's middle, and followed to the interface along any field there.", "check_against_measurements": {"summary": "The barriers were compared with published measurements on 249 pairs, whatever face was measured and with a pair's two barriers related by its measured gap, and were 0.45 eV off for electrons and 0.53 for holes (root mean square), with the largest misses on wide gaps. Their differences between two substrates under one metal beat predicting none, though for electrons only narrowly without the gaps of over 5 eV, but those between two metals on one substrate didn't: they were 0.44 eV off against 0.38, though 70% of those measured at 0.2 eV or more had the right sign. The works were compared with those of 62 pairs, mostly from liquid drops on ceramics or glass and then raised by 28% (the median by which the solid metals' calculated surface energies exceed their liquids' measured surface tensions), and were 0.76 J/m² too high on average, most of all on nitrides, SiC and diamond, and their differences were worse than predicting none (1.04 against 0.54 J/m²). The dipole is unchecked. Where two metals' barriers were calculated to differ by 0.65 eV or more, the measured difference was typically a third of that, so a ranking of metals is the calculation's, and may not hold in real contacts. The 25 electron barriers that were calculated at 0.6 eV or less, with 1.5 eV or more for holes, were 0.5 eV too low on average. About a fifth of the library was added after this comparison: most of its magnets, ordered alloys and semimetals, every crystal of over 24 atoms, and those with Pr, Nd or a noble gas. Eleven electron barriers with those metals, seven of them Cr's, were then 0.77 eV off, or 0.43 without Cr on BN, which was 2.2 eV too low. Three more were stopped unfinished.", "properties": {"electron barrier": {"bar": "missed, with an error in a change of substrate of 0.63 eV, against a bar of 0.40 and 1.31 for predicting no change", "least_change_taken_as_resolved": "0.65 eV"}, "hole barrier": {"bar": "missed, with an error in a change of substrate of 0.80 eV, against a bar of 0.40 and 1.71 for predicting no change", "least_change_taken_as_resolved": "0.8 eV"}}, "failed": {"a barrier's change between two metals on one substrate": "an error of 0.44 eV, against a bar of 0.40 and 0.38 for predicting no change", "work of separation": "an error in a change of 1.04 J/m², against a bar of 0.45 and 0.54 for predicting no change"}}, "known_limit": "Against measurements of liquid metals on crystals with a gap, this method's works of separation did worse than predicting no change. They are those of ideal, clean faces, and can be many times the measured ones, above all on diamond, SiC and nitrides. Our DFT code often warns that a k-mesh, which is shifted off Γ, lacks the crystal's symmetry. For 107 bulk crystals with that warning, the HSE06 gaps were within 0.1 eV of VASP's. Its effect on the slabs is untested.", "warnings": ["HSE06 can miss a magnet's gap by over 1 eV. It makes those of iron(III)'s and chromium(III)'s oxides too wide, and those of manganese(II)'s compounds too narrow.", "Nothing tests how far the two crystals would react in time, or whether this interface could be grown. Other faces, endings or oxygen contents can give very different values."], "caution": "Some of these results are doubtful; see the notes after them.", "substrate": {"formula": "NiO", "space_group": "Fm-3m", "lattice_lengths_A": [4.149, 4.149, 4.149], "face": "(100)", "cells_in_the_ending": 1, "outer_planes_before_relaxing": "Ni₂O₂, Ni₂O₂ at 2.1 Å", "on_the_relaxed_bare_face": "each element's outermost atom lies at a depth of 0.0 Å for O and 0.0 Å for Ni", "space_group_note": "The group is that without the spins. The cell was relaxed in a magnetic order of lower symmetry.", "hse06_gap_eV": 4.63, "r2scan_rvv10_gap_without_spin_orbit_coupling_eV": 2.4, "spin_orbit_coupling_included": false, "bare_ionisation_energy_eV": 6.06, "bare_electron_affinity_eV": 1.43}, "film": {"formula": "ThN", "space_group": "Fm-3m", "lattice_lengths_A": [5.16, 5.16, 5.16], "face": "(100)", "cells_in_the_ending": 1, "outer_planes_before_relaxing": "ThN, ThN at 2.6 Å", "on_the_relaxed_bare_face": "each element's outermost atom lies at a depth of 0.0 Å for N and 0.0 Å for Th", "note": "The lattice lengths are the unstrained crystal's, and the bare levels the strained film's.", "bare_work_function_eV": 2.28}, "fit": "5 cells of ThN(100) on 4 of NiO(100), with [031] along [001], in 68.9 Å² and 194 atoms; the film is strained by +1.8% and +1.6% in the plane and −0.9% along its normal", "values": {"electron_barrier_eV": 2.47, "hole_barrier_eV": 2.15, "work_of_separation_J_per_m2": 2.31, "shortest_distance_across_A": 2.38, "interface_dipole_eV": -1.63}, "standard_errors": {}, "definitions": {"electron_barrier_eV": "The substrate's conduction edge less the Fermi level.", "hole_barrier_eV": "The Fermi level less the substrate's valence edge.", "work_of_separation_J_per_m2": "The energy to part the interface into two relaxed slabs, with the film still strained.", "shortest_distance_across_A": "The shortest distance between an atom of the substrate and one of the film.", "interface_dipole_eV": "How far joining raises the film's levels against the substrate's, from where a common vacuum level puts them."}, "search": ["the learned potential PET-MAD, with D3's dispersion, relaxed 32 placings, and has a work of separation of 0.66 J/m² for this one", "NiO ends, before relaxing and in one cell of its face, in Ni₂O₂, Ni₂O₂ at 2.1 Å", "ThN ends, before relaxing and in one cell of its face, in ThN, ThN at 2.6 Å", "the potential has no spin, and was given Mg in place of Ni"], "other_endings": [], "bonding": "shortest distance across 2.38 Å (Th–O, the film's atom first); contacts within 1.17 times their covalent radii and 0.7 Å of both atoms' shortest: Th–O 11.6 per nm² at 2.38–3.15 Å, Th–Ni 11.6 per nm² at 2.69–3.23 Å", "magnetism": ["bulk NiO is antiferromagnetic, with 1.6 µB on Ni, which came lowest from 3 collinear starts in VASP's r²SCAN before it was relaxed, by 170 meV for each magnetic atom; longer and non-collinear orders weren't tried, and the real crystal's may differ", "in our DFT code's spheres, which differ from VASP's, its magnetic atoms nearest the interface have 1.1 to 1.5 µB on Ni, against 1.6 µB on Ni at the bare face; inside the slab they have 1.6 µB on Ni", "NiO's cells are counted as magnetic ones, and its slab's moments needn't cancel", "with spins started as in the bulk, the joined cell has 1.3 µB, and its parts 0.0"], "moments_of_the_structures_atoms_bohr_magnetons": [1.56, 0.06, -1.56, -0.06, 1.58, -0.03, -1.58, 0.03, 1.56, -0.0, -1.57, 0.0, 1.57, -0.0, -1.57, 0.0, 1.57, 0.0, -1.57, -0.0, 1.57, -0.0, -1.57, 0.01, 1.57, 0.01, -1.56, -0.01, 1.57, -0.03, -1.57, 0.03, 1.54, -0.02, -1.16, 0.06, 1.56, 0.06, -1.56, -0.06, 1.58, -0.03, -1.58, 0.03, 1.56, -0.0, -1.57, -0.0, 1.57, -0.0, -1.57, 0.0, 1.57, 0.0, -1.57, 0.0, 1.57, -0.0, -1.57, 0.01, 1.57, -0.01, -1.56, -0.01, 1.57, -0.03, -1.58, 0.03, 1.54, -0.01, -1.15, 0.05, 1.56, 0.06, -1.56, -0.06, 1.58, -0.03, -1.58, 0.03, 1.56, -0.0, -1.57, 0.0, 1.57, -0.0, -1.57, 0.0, 1.57, -0.0, -1.57, -0.0, 1.57, -0.0, -1.57, -0.01, 1.57, 0.01, -1.56, 0.01, 1.58, 0.03, -1.56, 0.02, 1.08, -0.06, -1.19, 0.06, 1.56, 0.06, -1.56, -0.06, 1.58, -0.03, -1.58, 0.03, 1.56, -0.0, -1.57, 0.0, 1.57, -0.0, -1.57, 0.0, 1.57, -0.0, -1.57, 0.0, 1.57, -0.0, -1.57, -0.01, 1.57, 0.01, -1.56, -0.01, 1.57, 0.03, -1.58, 0.03, 1.06, -0.03, -1.16, 0.05, -0.0, -0.0, -0.0, -0.0, -0.01, 0.0, -0.0, 0.0, 0.05, 0.07, -0.0, -0.0, -0.0, 0.0, -0.01, 0.0, -0.0, 0.0, -0.03, 0.01, -0.0, -0.0, -0.0, -0.0, -0.01, 0.0, -0.0, 0.0, 0.06, 0.01, -0.0, -0.0, -0.0, -0.0, -0.01, 0.0, -0.0, 0.01, 0.1, 0.07, -0.0, -0.0, -0.0, 0.0, -0.01, 0.0, 0.0, 0.0, -0.02, -0.0], "structure": {"cell_A": [[5.873, 5.862, 0.0], [-5.873, 5.862, 0.0], [0.0, 0.0, 43.2]], "symbols": "Ni O Ni O Ni O Ni O Ni O Ni O Ni O Ni O Ni O Ni O Ni O Ni O Ni O Ni O Ni O Ni O Ni O Ni O Ni O Ni O Ni O Ni O Ni O Ni O Ni O Ni O Ni O Ni O Ni O Ni O Ni O Ni O Ni O Ni O Ni O Ni O Ni O Ni O Ni O Ni O Ni O Ni O Ni O Ni O Ni O Ni O Ni O Ni O Ni O Ni O Ni O Ni O Ni O Ni O Ni O Ni O Ni O Ni O Ni O Ni O Ni O Ni O Ni O Ni O Ni O Ni O Ni O Ni O Ni O Ni O Ni O Ni O Th N Th N Th N Th N Th N Th N Th N Th N Th N Th N Th N Th N Th N Th N Th N Th N Th N Th N Th N Th N Th N Th N Th N Th N Th N", "substrate_atoms": 144, "positions_from_the_learned_potential_A": [[2.93, 5.84, 6.78], [-1.47, 7.3, 6.77], [-2.94, 8.77, 6.78], [-1.47, 10.24, 6.77], [-1.47, 7.3, 8.88], [-2.94, 8.77, 8.9], [-1.47, 10.23, 8.88], [2.93, 5.84, 8.9], [-2.94, 8.77, 10.98], [-1.47, 10.23, 11.0], [2.94, 5.84, 10.98], [-1.47, 7.3, 11.0], [-1.47, 10.23, 13.09], [2.94, 5.84, 13.09], [-1.47, 7.3, 13.09], [-2.94, 8.77, 13.09], [2.94, 5.84, 15.17], [-1.47, 7.31, 15.17], [-2.94, 8.77, 15.17], [-1.47, 10.24, 15.17], [-1.47, 7.31, 17.24], [-2.94, 8.78, 17.24], [-1.47, 10.24, 17.24], [2.94, 5.85, 17.24], [-2.93, 8.77, 19.34], [-1.46, 10.25, 19.35], [2.95, 5.85, 19.33], [-1.47, 7.31, 19.35], [-1.44, 10.27, 21.46], [2.95, 5.86, 21.39], [-1.49, 7.28, 21.46], [-2.92, 8.76, 21.46], [-2.85, 5.76, 23.96], [-1.42, 7.26, 23.61], [-2.89, 8.81, 23.53], [4.36, 4.44, 23.61], [-0.0, 5.84, 6.78], [-4.41, 7.3, 6.77], [-0.0, 2.91, 6.78], [1.47, 4.37, 6.77], [-4.41, 7.3, 8.88], [-0.0, 2.91, 8.9], [1.47, 4.37, 8.88], [-0.0, 5.84, 8.9], [-0.0, 2.91, 10.98], [1.47, 4.37, 11.0], [-0.0, 5.84, 10.98], [-4.41, 7.3, 11.0], [1.47, 4.37, 13.09], [0.0, 5.84, 13.09], [-4.4, 7.3, 13.09], [0.0, 2.91, 13.09], [0.0, 5.84, 15.17], [-4.4, 7.31, 15.17], [0.0, 2.91, 15.17], [1.47, 4.38, 15.17], [-4.4, 7.31, 17.24], [0.0, 2.92, 17.24], [1.47, 4.38, 17.24], [0.0, 5.85, 17.24], [0.01, 2.91, 19.34], [1.48, 4.38, 19.34], [-0.01, 5.84, 19.33], [-4.4, 7.31, 19.36], [1.49, 4.36, 21.39], [-0.01, 5.83, 21.39], [-4.39, 7.27, 21.5], [0.02, 2.9, 21.46], [-0.07, 0.08, 23.96], [-4.34, 7.36, 23.8], [0.06, 2.96, 23.53], [1.51, 4.41, 23.44], [-0.0, 11.7, 6.78], [1.47, 7.3, 6.77], [-0.0, 8.77, 6.78], [1.47, 10.24, 6.77], [1.47, 7.3, 8.88], [-0.0, 8.77, 8.9], [1.47, 10.23, 8.88], [-0.0, 11.7, 8.9], [-0.0, 8.77, 10.98], [1.47, 10.23, 11.0], [-0.0, 11.7, 10.98], [1.47, 7.3, 11.0], [1.47, 10.23, 13.09], [0.0, 11.7, 13.09], [1.47, 7.3, 13.09], [0.0, 8.77, 13.09], [0.0, 11.7, 15.17], [1.47, 7.31, 15.17], [0.0, 8.77, 15.17], [1.47, 10.24, 15.17], [1.47, 7.31, 17.24], [0.0, 8.78, 17.24], [1.47, 10.24, 17.24], [0.0, 11.71, 17.24], [-0.01, 8.79, 19.34], [1.46, 10.24, 19.36], [0.01, 11.71, 19.35], [1.47, 7.32, 19.34], [-4.42, 4.42, 21.5], [-5.86, 5.86, 21.48], [1.45, 7.33, 21.39], [-0.01, 8.8, 21.47], [0.04, 5.8, 23.4], [1.43, 7.29, 23.45], [-0.05, 8.75, 23.54], [1.41, 10.19, 23.83], [-2.94, 5.84, 6.78], [4.4, 7.3, 6.77], [2.93, 8.77, 6.78], [-1.47, 4.37, 6.77], [4.4, 7.3, 8.88], [2.93, 8.77, 8.9], [-1.47, 4.37, 8.88], [-2.94, 5.84, 8.9], [2.94, 8.77, 10.98], [-1.47, 4.37, 11.0], [-2.94, 5.84, 10.98], [4.4, 7.3, 11.0], [-1.47, 4.37, 13.09], [-2.94, 5.84, 13.09], [4.4, 7.3, 13.09], [2.94, 8.77, 13.09], [-2.94, 5.84, 15.17], [4.4, 7.31, 15.17], [2.94, 8.77, 15.17], [-1.47, 4.38, 15.17], [4.4, 7.31, 17.24], [2.94, 8.78, 17.24], [-1.47, 4.38, 17.24], [-2.94, 5.85, 17.24], [2.93, 8.79, 19.34], [-1.47, 4.37, 19.35], [-2.94, 5.84, 19.35], [4.41, 7.32, 19.35], [-1.5, 4.37, 21.46], [-2.95, 5.83, 21.48], [-1.43, 1.45, 21.46], [2.92, 8.79, 21.46], [2.9, 5.89, 23.4], [-1.5, 1.5, 23.59], [2.88, 8.73, 23.54], [-1.43, 4.33, 23.59], [-3.79, 7.61, 36.43], [-2.61, 5.27, 36.37], [-2.61, 5.27, 33.94], [-3.79, 7.61, 34.09], [-3.79, 7.61, 31.47], [-2.62, 5.27, 31.47], [-2.63, 5.29, 29.0], [-3.8, 7.62, 28.93], [-3.91, 7.61, 26.53], [-2.63, 5.42, 26.34], [-0.26, 6.44, 36.43], [0.91, 4.1, 36.37], [0.91, 4.1, 33.94], [-0.26, 6.44, 34.09], [-0.27, 6.44, 31.47], [0.91, 4.1, 31.47], [0.89, 4.09, 29.0], [-0.26, 6.46, 28.87], [-0.31, 6.51, 26.54], [0.84, 4.11, 26.55], [0.91, 9.96, 36.43], [2.09, 7.62, 36.37], [2.09, 7.61, 33.94], [0.91, 9.96, 34.09], [0.91, 9.96, 31.47], [2.08, 7.61, 31.47], [2.11, 7.61, 29.0], [0.93, 9.95, 28.92], [1.02, 9.95, 26.52], [2.15, 7.66, 26.54], [-1.44, 2.92, 36.43], [-0.26, 0.58, 36.37], [-0.26, 0.58, 33.94], [-1.44, 2.92, 34.09], [-1.44, 2.92, 31.47], [-0.27, 0.58, 31.47], [-0.25, 0.57, 28.99], [-1.44, 2.93, 28.91], [-1.43, 2.91, 26.55], [-0.25, 0.41, 26.33], [3.26, 5.27, 36.43], [-1.43, 8.79, 36.37], [-1.44, 8.79, 33.94], [3.26, 5.27, 34.09], [3.26, 5.27, 31.47], [-1.44, 8.79, 31.47], [-1.44, 8.78, 29.02], [3.26, 5.25, 28.87], [3.31, 5.17, 26.54], [-1.39, 8.8, 26.55]], "relaxed_positions_A": [[2.93, 5.84, 6.78], [-1.47, 7.3, 6.77], [-2.94, 8.77, 6.78], [-1.47, 10.24, 6.77], [-1.47, 7.3, 8.88], [-2.94, 8.77, 8.9], [-1.47, 10.23, 8.88], [2.93, 5.84, 8.9], [-2.94, 8.77, 10.98], [-1.47, 10.23, 11.0], [2.94, 5.84, 10.98], [-1.47, 7.3, 11.0], [-1.47, 10.23, 13.09], [2.94, 5.84, 13.09], [-1.47, 7.3, 13.09], [-2.94, 8.77, 13.09], [2.94, 5.84, 15.17], [-1.47, 7.31, 15.17], [-2.94, 8.77, 15.17], [-1.47, 10.24, 15.17], [-1.47, 7.31, 17.24], [-2.94, 8.78, 17.24], [-1.47, 10.24, 17.24], [2.94, 5.85, 17.24], [-2.93, 8.78, 19.33], [-1.45, 10.26, 19.34], [2.94, 5.86, 19.31], [-1.48, 7.31, 19.34], [-1.47, 10.28, 21.45], [2.96, 5.88, 21.32], [-1.46, 7.3, 21.44], [-2.9, 8.76, 21.39], [-2.85, 5.75, 23.66], [-1.43, 7.23, 23.67], [-2.88, 8.85, 23.53], [4.36, 4.5, 23.68], [-0.0, 5.84, 6.78], [-4.41, 7.3, 6.77], [-0.0, 2.91, 6.78], [1.47, 4.37, 6.77], [-4.41, 7.3, 8.88], [-0.0, 2.91, 8.9], [1.47, 4.37, 8.88], [-0.0, 5.84, 8.9], [-0.0, 2.91, 10.98], [1.47, 4.37, 11.0], [-0.0, 5.84, 10.98], [-4.41, 7.3, 11.0], [1.47, 4.37, 13.09], [0.0, 5.84, 13.09], [-4.4, 7.3, 13.09], [0.0, 2.91, 13.09], [0.0, 5.84, 15.17], [-4.4, 7.31, 15.17], [0.0, 2.91, 15.17], [1.47, 4.38, 15.17], [-4.4, 7.31, 17.24], [0.0, 2.92, 17.24], [1.47, 4.38, 17.24], [0.0, 5.85, 17.24], [0.01, 2.92, 19.32], [1.48, 4.38, 19.3], [-0.0, 5.85, 19.3], [-4.4, 7.3, 19.36], [1.5, 4.39, 21.37], [-0.02, 5.84, 21.31], [-4.38, 7.32, 21.45], [0.02, 2.91, 21.36], [-0.07, 0.1, 23.66], [-4.29, 7.31, 23.66], [0.11, 2.91, 23.52], [1.55, 4.38, 23.4], [-0.0, 11.7, 6.78], [1.47, 7.3, 6.77], [-0.0, 8.77, 6.78], [1.47, 10.24, 6.77], [1.47, 7.3, 8.88], [-0.0, 8.77, 8.9], [1.47, 10.23, 8.88], [-0.0, 11.7, 8.9], [-0.0, 8.77, 10.98], [1.47, 10.23, 11.0], [-0.0, 11.7, 10.98], [1.47, 7.3, 11.0], [1.47, 10.23, 13.09], [0.0, 11.7, 13.09], [1.47, 7.3, 13.09], [0.0, 8.77, 13.09], [0.0, 11.7, 15.17], [1.47, 7.31, 15.17], [0.0, 8.77, 15.17], [1.47, 10.24, 15.17], [1.47, 7.31, 17.24], [0.0, 8.78, 17.24], [1.47, 10.24, 17.24], [0.0, 11.71, 17.24], [-0.01, 8.79, 19.33], [1.46, 10.27, 19.36], [-0.0, 11.72, 19.35], [1.46, 7.33, 19.3], [-4.42, 4.4, 21.45], [-5.87, 5.88, 21.55], [1.45, 7.33, 21.37], [-0.03, 8.82, 21.39], [0.07, 5.74, 23.42], [1.4, 7.35, 23.39], [-0.06, 8.73, 23.53], [1.37, 10.29, 23.65], [-2.94, 5.84, 6.78], [4.4, 7.3, 6.77], [2.93, 8.77, 6.78], [-1.47, 4.37, 6.77], [4.4, 7.3, 8.88], [2.93, 8.77, 8.9], [-1.47, 4.37, 8.88], [-2.94, 5.84, 8.9], [2.94, 8.77, 10.98], [-1.47, 4.37, 11.0], [-2.94, 5.84, 10.98], [4.4, 7.3, 11.0], [-1.47, 4.37, 13.09], [-2.94, 5.84, 13.09], [4.4, 7.3, 13.09], [2.94, 8.77, 13.09], [-2.94, 5.84, 15.17], [4.4, 7.31, 15.17], [2.94, 8.77, 15.17], [-1.47, 4.38, 15.17], [4.4, 7.31, 17.24], [2.94, 8.78, 17.24], [-1.47, 4.38, 17.24], [-2.94, 5.85, 17.24], [2.93, 8.79, 19.32], [-1.48, 4.39, 19.33], [-2.93, 5.85, 19.35], [4.42, 7.32, 19.33], [-1.46, 4.36, 21.43], [-2.94, 5.84, 21.54], [-1.47, 1.49, 21.43], [2.92, 8.81, 21.36], [2.86, 6.0, 23.44], [-1.49, 1.57, 23.6], [2.84, 8.81, 23.53], [-1.43, 4.29, 23.6], [-3.79, 7.62, 36.2], [-2.61, 5.28, 36.13], [-2.61, 5.28, 33.71], [-3.79, 7.62, 33.85], [-3.79, 7.62, 31.23], [-2.62, 5.28, 31.23], [-2.61, 5.28, 28.66], [-3.81, 7.59, 28.59], [-3.87, 7.64, 25.98], [-2.65, 5.43, 26.23], [-0.26, 6.45, 36.2], [0.91, 4.11, 36.13], [0.91, 4.1, 33.71], [-0.26, 6.45, 33.85], [-0.27, 6.45, 31.23], [0.91, 4.1, 31.23], [0.87, 4.1, 28.68], [-0.29, 6.45, 28.58], [-0.26, 6.62, 25.97], [0.98, 4.15, 26.4], [0.91, 9.97, 36.2], [2.09, 7.62, 36.13], [2.09, 7.62, 33.71], [0.91, 9.97, 33.85], [0.91, 9.97, 31.23], [2.08, 7.62, 31.23], [2.12, 7.62, 28.68], [0.92, 10.0, 28.61], [1.0, 9.95, 25.99], [1.99, 7.56, 26.41], [-1.44, 2.93, 36.2], [-0.26, 0.59, 36.13], [-0.26, 0.59, 33.71], [-1.44, 2.93, 33.85], [-1.44, 2.93, 31.23], [-0.27, 0.59, 31.23], [-0.28, 0.58, 28.66], [-1.44, 2.93, 28.49], [-1.44, 2.94, 25.89], [-0.23, 0.46, 26.22], [3.26, 5.28, 36.2], [-1.44, 8.8, 36.13], [-1.44, 8.79, 33.71], [3.26, 5.28, 33.85], [3.26, 5.28, 31.23], [-1.44, 8.79, 31.23], [-1.45, 8.79, 28.71], [3.28, 5.27, 28.6], [3.25, 5.08, 25.94], [-1.44, 8.81, 26.42]], "largest_force_eV_per_A": 1.102}, "notes_on_the_results": {"warnings": ["Relaxation hadn't settled in the joined cell (1.10 eV/Å)."]}, "run_times": ["structure search with the learned potential PET-MAD and D3 (194 atoms): 224 s on 16 vCPUs (Intel Xeon).", "r²SCAN+rVV10 potentials and edges of a bulk crystal in our DFT code (4 atoms): 7 s on 16 vCPUs (AMD EPYC).", "HSE06 band edges of a bulk crystal in our DFT code (4 atoms): 9 s on 16 vCPUs (AMD EPYC).", "r²SCAN+rVV10 relaxation of a slab in our DFT code, 4 runs (50 to 194 atoms): 475 to 16,152 s each on 16 vCPUs (AMD EPYC, Intel Xeon).", "r²SCAN+rVV10 single point of a slab in our DFT code (194 atoms): 8,410 s on 60 vCPUs (Intel Xeon).", "r²SCAN+rVV10 relaxation of a slab in our DFT code (144 atoms): 288 s on 16 vCPUs (AMD EPYC).", "r²SCAN+rVV10 single point of a slab in our DFT code (144 atoms): 513 s on 16 vCPUs (AMD EPYC).", "r²SCAN+rVV10 single point of a slab in our DFT code (50 atoms): 133 s on 16 vCPUs (AMD EPYC)."]}